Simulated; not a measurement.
{"material": "I4/mmm MoSi₂(001) on Fm-3m RbBr(100)", "family": "metals on semiconductors and insulators", "design": {"substrate": "RbBr", "film": "MoSi2", "fit": 1}, "method": "One abrupt interface between two stoichiometric slabs in vacuum, at 0 K, with the film strained to the substrate. Indices are on the axes of each space group's standard setting. Each crystal was relaxed beforehand in r²SCAN+rVV10 in VASP. The learned potential PET-MAD ranked its faces and endings, and with D3 chose the arrangement, and but for magnetic metals and some other magnets set the film's thinning and inner displacements and each slab's far face, which DFT holds as they are. r²SCAN+rVV10 in our DFT code (PAW, 480 eV, dipole correction) relaxed up to 6 Å on each side of the interface, and the same atoms of each slab alone, for up to three pairs of endings. The values are those of the pair with the highest work of separation less the cost of its two cuts, which is the potential's less what the bare slabs gain in DFT. Band edges are those of the unstrained bulk crystals in HSE06, plus any spin–orbit shift from r²SCAN in VASP, lined up by the atoms' potentials in each slab's middle, and followed to the interface along any field there.", "check_against_measurements": {"summary": "The barriers were compared with published measurements on 249 pairs, whatever face was measured and with a pair's two barriers related by its measured gap, and were 0.45 eV off for electrons and 0.53 for holes (root mean square), with the largest misses on wide gaps. Their differences between two substrates under one metal beat predicting none, though for electrons only narrowly without the gaps of over 5 eV, but those between two metals on one substrate didn't: they were 0.44 eV off against 0.38, though 70% of those measured at 0.2 eV or more had the right sign. The works were compared with those of 62 pairs, mostly from liquid drops on ceramics or glass and then raised by 28% (the median by which the solid metals' calculated surface energies exceed their liquids' measured surface tensions), and were 0.76 J/m² too high on average, most of all on nitrides, SiC and diamond, and their differences were worse than predicting none (1.04 against 0.54 J/m²). The dipole is unchecked. Where two metals' barriers were calculated to differ by 0.65 eV or more, the measured difference was typically a third of that, so a ranking of metals is the calculation's, and may not hold in real contacts. The 25 electron barriers that were calculated at 0.6 eV or less, with 1.5 eV or more for holes, were 0.5 eV too low on average. About a fifth of the library was added after this comparison: most of its magnets, ordered alloys and semimetals, every crystal of over 24 atoms, and those with Pr, Nd or a noble gas. Eleven electron barriers with those metals, seven of them Cr's, were then 0.77 eV off, or 0.43 without Cr on BN, which was 2.2 eV too low. Three more were stopped unfinished.", "properties": {"electron barrier": {"bar": "missed, with an error in a change of substrate of 0.63 eV, against a bar of 0.40 and 1.31 for predicting no change", "least_change_taken_as_resolved": "0.65 eV"}, "hole barrier": {"bar": "missed, with an error in a change of substrate of 0.80 eV, against a bar of 0.40 and 1.71 for predicting no change", "least_change_taken_as_resolved": "0.8 eV"}}, "failed": {"a barrier's change between two metals on one substrate": "an error of 0.44 eV, against a bar of 0.40 and 0.38 for predicting no change", "work of separation": "an error in a change of 1.04 J/m², against a bar of 0.45 and 0.54 for predicting no change"}}, "known_limit": "Against measurements of liquid metals on crystals with a gap, this method's works of separation did worse than predicting no change. They are those of ideal, clean faces, and can be many times the measured ones, above all on diamond, SiC and nitrides. Our DFT code often warns that a k-mesh, which is shifted off Γ, lacks the crystal's symmetry. For 107 bulk crystals with that warning, the HSE06 gaps were within 0.1 eV of VASP's. Its effect on the slabs is untested.", "warnings": ["Nothing tests how far the two crystals would react in time, or whether this interface could be grown. Other faces, endings or oxygen contents can give very different values."], "substrate": {"formula": "RbBr", "space_group": "Fm-3m", "lattice_lengths_A": [6.857, 6.857, 6.857], "face": "(100)", "cells_in_the_ending": 1, "outer_planes_before_relaxing": "RbBr, RbBr at 3.4 Å", "on_the_relaxed_bare_face": "each element's outermost atom lies at a depth of 0.0 Å for Br and 0.0 Å for Rb", "hse06_gap_eV": 5.36, "r2scan_rvv10_gap_without_spin_orbit_coupling_eV": 4.85, "spin_orbit_coupling_included": true, "bare_ionisation_energy_eV": 6.38, "bare_electron_affinity_eV": 1.02}, "film": {"formula": "MoSi2", "space_group": "I4/mmm", "lattice_lengths_A": [3.198, 3.198, 7.817], "face": "(001)", "cells_in_the_ending": 1, "outer_planes_before_relaxing": "Si, Mo at 1.3 Å, Si at 2.6 Å", "on_the_relaxed_bare_face": "each element's outermost atom lies at a depth of 0.0 Å for Si and 1.2 Å for Mo", "note": "The lattice lengths are the unstrained crystal's, and the bare levels the strained film's.", "bare_work_function_eV": 4.59}, "fit": "9 cells of MoSi₂(001) on 4 of RbBr(100), with [010] along [011], in 94.0 Å² and 129 atoms; the film is strained by +1.1% and +1.1% in the plane and −0.1% along its normal", "values": {"electron_barrier_eV": 2.57, "hole_barrier_eV": 2.79, "work_of_separation_J_per_m2": 0.3, "shortest_distance_across_A": 2.96, "interface_dipole_eV": 1.01}, "standard_errors": {}, "definitions": {"electron_barrier_eV": "The substrate's conduction edge less the Fermi level.", "hole_barrier_eV": "The Fermi level less the substrate's valence edge.", "work_of_separation_J_per_m2": "The energy to part the interface into two relaxed slabs, with the film still strained.", "shortest_distance_across_A": "The shortest distance between an atom of the substrate and one of the film.", "interface_dipole_eV": "How far joining raises the film's levels against the substrate's, from where a common vacuum level puts them."}, "search": ["the learned potential PET-MAD, with D3's dispersion, relaxed 32 placings, and has a work of separation of 0.30 J/m² for this one", "RbBr ends, before relaxing and in one cell of its face, in RbBr, RbBr at 3.4 Å", "MoSi₂ ends, before relaxing and in one cell of its face, in Si, Mo at 1.3 Å, Si at 2.6 Å"], "other_endings": [], "bonding": "shortest distance across 2.96 Å (Si–Br, the film's atom first); contacts within 1.17 times their covalent radii and 0.7 Å of both atoms' shortest: Si–Rb 6.4 per nm² at 3.44–3.77 Å", "structure": {"cell_A": [[9.697, 0.0, 0.0], [0.0, 9.697, 0.0], [0.0, 0.0, 44.8]], "symbols": "Rb Br Rb Br Rb Br Rb Br Rb Br Rb Br Rb Br Rb Br Rb Br Rb Br Rb Br Rb Br Rb Br Rb Br Rb Br Rb Br Rb Br Rb Br Rb Br Rb Br Rb Br Rb Br Rb Br Rb Br Si Mo Si Si Mo Si Si Mo Si Si Mo Si Si Mo Si Si Mo Si Si Mo Si Si Mo Si Si Mo Si Si Mo Si Si Mo Si Si Mo Si Si Mo Si Si Mo Si Si Mo Si Si Mo Si Si Mo Si Si Mo Si Si Mo Si Si Mo Si Si Mo Si Si Mo Si Si Mo Si Si Mo Si Si Mo Si Si Mo Si Si Mo Si", "substrate_atoms": 48, "positions_from_the_learned_potential_A": [[2.42, 2.42, 7.21], [9.7, 9.7, 7.21], [0.01, 0.01, 10.63], [2.42, 2.42, 10.63], [2.42, 2.42, 14.07], [0.0, 0.0, 14.07], [0.0, 0.0, 17.49], [2.42, 2.42, 17.49], [2.39, 2.42, 20.89], [9.69, 9.65, 20.92], [9.65, 9.57, 24.3], [2.28, 2.39, 24.23], [2.42, 7.27, 7.21], [9.7, 4.85, 7.21], [0.01, 4.86, 10.63], [2.42, 7.27, 10.63], [2.42, 7.27, 14.07], [-0.0, 4.85, 14.07], [-0.0, 4.85, 17.49], [2.42, 7.27, 17.49], [2.45, 7.27, 20.95], [9.69, 4.91, 20.93], [9.67, 4.92, 24.3], [2.6, 7.24, 24.71], [7.27, 2.42, 7.21], [4.85, 9.7, 7.21], [4.86, 0.01, 10.63], [7.27, 2.42, 10.63], [7.27, 2.42, 14.07], [4.85, -0.0, 14.07], [4.85, -0.0, 17.49], [7.27, 2.42, 17.49], [7.28, 2.42, 20.9], [4.83, 0.01, 20.95], [4.82, 0.11, 24.38], [7.34, 2.4, 24.25], [7.27, 7.27, 7.21], [4.85, 4.85, 7.21], [4.86, 4.86, 10.63], [7.27, 7.27, 10.63], [7.27, 7.27, 14.07], [4.85, 4.85, 14.07], [4.85, 4.85, 17.49], [7.27, 7.27, 17.49], [7.22, 7.27, 20.94], [4.82, 4.84, 20.95], [4.82, 4.68, 24.37], [7.06, 7.24, 24.42], [9.52, 4.01, 37.59], [7.9, 5.63, 36.37], [9.51, 4.01, 35.11], [1.43, 2.4, 33.81], [9.52, 4.02, 32.54], [7.9, 5.64, 31.27], [9.52, 4.01, 30.0], [7.91, 5.62, 28.71], [9.51, 3.98, 27.53], [3.05, 4.01, 37.59], [1.43, 5.63, 36.37], [3.05, 4.01, 35.11], [4.67, 2.4, 33.81], [3.05, 4.02, 32.54], [1.44, 5.64, 31.26], [3.06, 4.02, 29.97], [1.43, 5.62, 28.71], [3.03, 4.0, 27.49], [6.28, 4.01, 37.59], [4.67, 5.63, 36.37], [6.28, 4.01, 35.11], [7.9, 2.4, 33.81], [6.28, 4.02, 32.54], [4.66, 5.63, 31.26], [6.28, 4.02, 29.98], [4.66, 5.64, 28.68], [6.32, 3.99, 27.5], [9.52, 0.78, 37.59], [7.9, 2.4, 36.37], [9.51, 0.78, 35.11], [1.43, 8.86, 33.81], [9.52, 0.78, 32.54], [7.9, 2.4, 31.28], [9.52, 0.78, 30.0], [7.9, 2.4, 28.75], [9.51, 0.83, 27.53], [3.05, 0.78, 37.59], [1.43, 2.4, 36.37], [3.05, 0.78, 35.11], [4.67, 8.86, 33.81], [3.05, 0.78, 32.54], [1.44, 2.4, 31.27], [3.06, 0.78, 29.97], [1.44, 2.4, 28.74], [3.03, 0.8, 27.49], [6.28, 0.78, 37.59], [4.67, 2.4, 36.37], [6.28, 0.78, 35.11], [7.9, 8.86, 33.81], [6.28, 0.78, 32.54], [4.66, 2.4, 31.26], [6.28, 0.78, 29.98], [4.67, 2.4, 28.69], [6.32, 0.81, 27.5], [9.52, 7.25, 37.59], [7.9, 8.86, 36.37], [9.51, 7.25, 35.11], [1.43, 5.63, 33.81], [9.52, 7.25, 32.54], [7.9, 8.86, 31.27], [9.52, 7.25, 29.96], [7.91, 8.87, 28.71], [9.52, 7.25, 27.47], [3.05, 7.25, 37.59], [1.43, 8.86, 36.37], [3.05, 7.25, 35.11], [4.67, 5.63, 33.81], [3.05, 7.25, 32.54], [1.44, 8.86, 31.26], [3.06, 7.25, 29.97], [1.43, 8.87, 28.71], [3.0, 7.25, 27.51], [6.28, 7.25, 37.59], [4.67, 8.86, 36.37], [6.28, 7.25, 35.11], [7.9, 5.63, 33.81], [6.28, 7.25, 32.54], [4.66, 8.86, 31.26], [6.28, 7.25, 29.97], [4.67, 8.86, 28.68], [6.33, 7.25, 27.52]], "relaxed_positions_A": [[2.42, 2.42, 7.21], [9.7, 9.7, 7.21], [0.01, 0.01, 10.63], [2.42, 2.42, 10.63], [2.42, 2.42, 14.07], [0.0, 0.0, 14.07], [0.0, 0.0, 17.49], [2.42, 2.42, 17.49], [2.39, 2.42, 20.87], [9.7, 9.64, 20.89], [9.68, 9.59, 24.27], [2.33, 2.4, 24.2], [2.42, 7.27, 7.21], [9.7, 4.85, 7.21], [0.01, 4.86, 10.63], [2.42, 7.27, 10.63], [2.42, 7.27, 14.07], [0.0, 4.85, 14.07], [0.0, 4.85, 17.49], [2.42, 7.27, 17.49], [2.46, 7.27, 20.95], [9.7, 4.9, 20.89], [9.68, 4.91, 24.27], [2.58, 7.25, 24.6], [7.27, 2.42, 7.21], [4.85, 9.7, 7.21], [4.86, 0.01, 10.63], [7.27, 2.42, 10.63], [7.27, 2.42, 14.07], [4.85, 0.0, 14.07], [4.85, 0.0, 17.49], [7.27, 2.42, 17.49], [7.29, 2.42, 20.88], [4.83, 0.01, 20.91], [4.85, 0.09, 24.32], [7.35, 2.4, 24.22], [7.27, 7.27, 7.21], [4.85, 4.85, 7.21], [4.86, 4.86, 10.63], [7.27, 7.27, 10.63], [7.27, 7.27, 14.07], [4.85, 4.85, 14.07], [4.85, 4.85, 17.49], [7.27, 7.27, 17.49], [7.23, 7.27, 20.9], [4.83, 4.83, 20.91], [4.85, 4.71, 24.32], [7.14, 7.25, 24.29], [9.51, 4.01, 37.64], [7.89, 5.63, 36.42], [9.51, 4.01, 35.16], [1.43, 2.4, 33.86], [9.51, 4.02, 32.6], [7.89, 5.63, 31.3], [9.51, 4.02, 30.03], [7.89, 5.64, 28.74], [9.51, 4.01, 27.59], [3.05, 4.01, 37.64], [1.43, 5.63, 36.42], [3.05, 4.01, 35.16], [4.66, 2.4, 33.86], [3.05, 4.02, 32.6], [1.43, 5.63, 31.3], [3.05, 4.02, 30.01], [1.43, 5.63, 28.72], [3.04, 3.99, 27.54], [6.28, 4.01, 37.64], [4.66, 5.63, 36.42], [6.28, 4.01, 35.16], [7.89, 2.4, 33.86], [6.28, 4.02, 32.6], [4.66, 5.63, 31.3], [6.28, 4.02, 30.01], [4.66, 5.64, 28.69], [6.29, 4.0, 27.55], [9.51, 0.78, 37.64], [7.89, 2.4, 36.42], [9.51, 0.78, 35.16], [1.43, 8.86, 33.86], [9.51, 0.78, 32.6], [7.89, 2.4, 31.31], [9.51, 0.78, 30.03], [7.89, 2.4, 28.75], [9.51, 0.79, 27.59], [3.05, 0.78, 37.64], [1.43, 2.4, 36.42], [3.05, 0.78, 35.16], [4.66, 8.86, 33.86], [3.05, 0.78, 32.6], [1.43, 2.4, 31.31], [3.05, 0.78, 30.01], [1.44, 2.4, 28.75], [3.04, 0.8, 27.54], [6.28, 0.78, 37.64], [4.66, 2.4, 36.42], [6.28, 0.78, 35.16], [7.89, 8.86, 33.86], [6.28, 0.78, 32.6], [4.66, 2.4, 31.3], [6.28, 0.78, 30.01], [4.66, 2.4, 28.74], [6.29, 0.8, 27.55], [9.51, 7.24, 37.64], [7.89, 8.86, 36.42], [9.51, 7.25, 35.16], [1.43, 5.63, 33.86], [9.51, 7.25, 32.6], [7.89, 8.86, 31.3], [9.51, 7.25, 30.01], [7.89, 8.86, 28.74], [9.5, 7.25, 27.52], [3.05, 7.24, 37.64], [1.43, 8.86, 36.42], [3.05, 7.25, 35.16], [4.66, 5.63, 33.86], [3.05, 7.25, 32.6], [1.43, 8.86, 31.3], [3.05, 7.25, 30.01], [1.43, 8.86, 28.72], [3.02, 7.25, 27.53], [6.28, 7.24, 37.64], [4.66, 8.86, 36.42], [6.28, 7.25, 35.16], [7.89, 5.63, 33.86], [6.28, 7.25, 32.6], [4.66, 8.86, 31.3], [6.27, 7.25, 30.01], [4.66, 8.86, 28.69], [6.31, 7.25, 27.54]], "largest_force_eV_per_A": 0.04}, "run_times": ["structure search with the learned potential PET-MAD and D3 (129 atoms): 129 s on 16 vCPUs (Intel Xeon).", "r²SCAN+rVV10 potentials and edges of a bulk crystal in our DFT code (2 atoms): 4 s on 16 vCPUs (AMD EPYC).", "HSE06 band edges of a bulk crystal in our DFT code (2 atoms): 5 s on 16 vCPUs (AMD EPYC).", "r²SCAN+rVV10 relaxation of a slab in our DFT code, 3 runs (48 to 129 atoms): 33 to 205 s each on 16 vCPUs (Intel Xeon).", "r²SCAN+rVV10 single point of a slab in our DFT code, 3 runs (48 to 129 atoms): 81 to 415 s each on 16 vCPUs (Intel Xeon)."]}